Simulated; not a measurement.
{"formula": "Ti3Se5", "space_group": "P-1", "property": "magnetic ground state among collinear orders", "method": {"name": "r²SCAN", "program": "dft", "known_error": "On metals with no moment on V to Ni or in an f shell in our tests, it told rightly whether a magnet has a net moment or is an antiferromagnet in 4 of 7, gave moments to 7 of 18 that have no magnetic order, and made weak magnets' moments several times too large. Its competing phases and elements may have used one too. Put on one zero, their energies agreed within 0.13 meV per atom in nine of ten, but about one magnetic run in fifty ended in another state."}, "notes": ["The moments are spins alone, and a site's is that within a sphere whose radius is about 0.4 of its atom's shortest bond.", "A label such as Ti1 counts that element's sites, in the structure's order.", "The polarisation is averaged over about 0.1 eV.", "Without a U, r²SCAN can turn an insulating sulfide or selenide with moments into a metal, as r²SCAN did GaV₄S₈ in our tests, though most such metals had no gap in HSE06 either."], "caution": "Some of these results are doubtful; see the notes after them.", "structure": {"cell": {"a": 6.26, "b": 7.045, "c": 8.654, "alpha": 106.42, "beta": 110.83, "gamma": 90.41}, "sites": [["Ti", "1a", 0, 0, 0], ["Ti", "1e", 0.5, 0.5, 0], ["Ti", "2i", 0.0929, 0.7116, 0.2025], ["Ti", "2i", 0.3187, 0.1078, 0.6038], ["Se", "2i", 0.0194, 0.9416, 0.6966], ["Se", "2i", 0.1864, 0.4451, 0.7012], ["Se", "2i", 0.2191, 0.3519, 0.107], ["Se", "2i", 0.3832, 0.852, 0.0951], ["Se", "2i", 0.4107, 0.7501, 0.4985]], "relaxed_in": "r²SCAN", "starting_structure": "a guess, made by putting other elements into another crystal's structure, and relaxing or resizing it with learned potentials"}, "values": {"magnetic_order": "ferromagnetic", "kind_of_order_is_decided_in_this_method": false, "net_moment_μB_per_formula_unit": 0.77, "magnetisation_T": 0.052, "site_moments_μB": {"Ti1": 0.14, "Ti2": 0.41, "Ti3": 0.12, "Ti4": 0.28}, "spin_polarisation_at_fermi_level_percent": 29, "list_of_orders": [{"order": "parallel spins", "energy_meV_per_magnetic_atom": 0}, {"order": "spins opposed in none of the Ti4–Ti4 pairs at 3.48 Å, all at 3.84 Å, all of the Ti2–Ti4 pairs at 6.08 Å and all of the Ti2–Ti2 pairs at 6.26 Å", "energy_meV_per_magnetic_atom": 0.6}, {"order": "another order (0.4 μB on only 1/3 of the Ti)", "energy_meV_per_magnetic_atom": 1.8}, {"order": "spins opposed in all of the Ti4–Ti4 pairs at 3.48 Å, all at 3.84 Å, all of the Ti2–Ti4 pairs at 6.08 Å and none of the Ti2–Ti2 pairs at 6.26 Å (0.2 μB on Ti)", "energy_meV_per_magnetic_atom": 3.0}]}, "ground_state": {"method": "r²SCAN", "program": "dft", "energy_above_hull_meV_per_atom": 6}, "notes_on_the_results": {"notes": ["By their coarse meshes of k-points, the list's energies can be several meV off.", "The magnetic order is undecided, since the lowest states are too close to rank with confidence. One of them has opposed spins and no net moment, and the values are for another. DFT often gives a metal weak moments that the real one lacks, so this one's may not be real.", "This is the lowest state found from 18 collinear starts. The list's distances and energies, per magnetic atom, are from rougher runs with fewer k-points, on the structure relaxed from parallel spins. With the full k-points, and relaxed only where that promised a gain, the best other state lies within 0.1 meV per magnetic atom of it. The list leaves out further states, from +2.6 up. The atoms that count as magnetic here are half of the Ti."]}}